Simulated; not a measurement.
{"formula": "Rb2SbOF5", "space_group": "I4mm", "property": "band gap", "method": {"name": "HSE06, without phonons or spin–orbit coupling, but for the values that name the coupling", "program": "dft", "known_error": "In our tests on crystals other than halides to which it gave 4 to 6 eV, HSE06 missed 14 measured band gaps by 0.4 eV on average, nearly always too narrow, and 28 edges of absorption by as much, either way."}, "notes": ["The change that spin–orbit coupling makes to the gap is from HSE06 made self-consistent with it."], "structure": {"cell": {"a": 5.994, "c": 9.459}, "sites": [["Rb", "4b", 0, 0.5, 0], ["Sb", "2a", 0, 0, 0.2458], ["O", "2a", 0, 0, 0.0517], ["F", "2a", 0, 0, 0.4529], ["F", "8c", 0.2276, 0.2276, 0.2716]], "relaxed_in": "r²SCAN", "starting_structure": "a guess, made by putting other elements into a known structure and scaling its cell"}, "values": {"band_gap_eV": 5.15, "gap_type": "direct", "valence_top_at": "Γ", "conduction_bottom_at": "Γ", "least_direct_gap_eV": 5.15, "band_gap_with_spin_orbit_eV": 5.14, "least_direct_gap_with_spin_orbit_eV": 5.14}, "ground_state": {"method": "r²SCAN", "program": "dft", "energy_above_hull_meV_per_atom": 27, "band_gap_eV": 3.99, "band_gap_with_spin_orbit_eV": 3.99, "magnetic_order": "none"}, "run_times": {"this_property": ["HSE06 single point with band energies (9 atoms, 32 k-points, bands at 2 k-points): 16 s on 16 vCPUs (Intel Xeon).", "HSE06 single point (9 atoms, 3×3×3 k-mesh): 8 s on 16 vCPUs (Intel Xeon).", "HSE06+SOC single point (9 atoms, 3×3×3 k-mesh): 41 s on 16 vCPUs (Intel Xeon).", "Together these used 17 vCPU-minutes."]}}